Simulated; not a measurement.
{"material": "F-43m BAs(110) on Ia-3 La₂O₃(110)", "family": "junctions of semiconductors and insulators", "design": {"substrate": "La2O3 Ia-3", "film": "BAs", "fit": 1}, "method": "One abrupt interface between two stoichiometric slabs in vacuum, at 0 K, with the film strained to the substrate. Indices are on the axes of each space group's standard setting. Each crystal was relaxed beforehand in r²SCAN+rVV10 in VASP. The learned potential PET-MAD ranked its faces and endings, and with D3 chose the arrangement, and but for magnetic metals and some other magnets set the film's thinning and inner displacements and each slab's far face, which DFT holds as they are. r²SCAN+rVV10 in our DFT code (PAW, 480 eV, dipole correction) relaxed up to 6 Å on each side of the interface, and the same atoms of each slab alone, for up to three pairs of endings. The values are those of the pair with the highest work of separation less the cost of its two cuts, which is the potential's less what the bare slabs gain in DFT. Band edges are those of the unstrained bulk crystals in HSE06, plus any spin–orbit shift from r²SCAN in VASP, lined up by the atoms' potentials in each slab's middle, and followed to the interface along any field there.", "check_against_measurements": {"summary": "The valence offsets were compared with published measurements on 103 pairs, whatever face was measured, and the conduction offsets on 40, many of them derived from measured gaps. They were 0.91 and 0.93 eV off (root mean square). Half of the valence offsets were within 0.38 eV, but 19 missed by over 1 eV, and the worst by 3.9 eV. Sorted afterwards, those with a face that is said to be made neutral by a partly filled plane, or with a warning of a field, did no better than predicting no change, and those with a gap of over 6 eV were about 1.2 eV off. The work and the dipole are unchecked. About a fifth of the library was added after this comparison: most of its magnets, ordered alloys and semimetals, every crystal of over 24 atoms, and those with Pr, Nd or a noble gas.", "properties": {"valence offset": {"bar": "missed, with a mean error in a change of 0.92 eV, against a bar of 0.35 and 1.76 for predicting no change", "least_change_taken_as_resolved": "0.95 eV"}, "conduction offset": {"bar": "missed, with a mean error in a change of 0.70 eV, against a bar of 0.35 and 1.42 for predicting no change", "least_change_taken_as_resolved": "0.95 eV"}}}, "known_limit": "Our DFT code often warns that a k-mesh, which is shifted off Γ, lacks the crystal's symmetry. For 107 bulk crystals with that warning, the HSE06 gaps were within 0.1 eV of VASP's. Its effect on the slabs is untested.", "warnings": ["Only those faces of La₂O₃ that have small cells were tried, so it may have one of lower energy.", "Nothing tests how far the two crystals would react in time, or whether this interface could be grown. Other faces, endings or oxygen contents can give very different values."], "substrate": {"formula": "La2O3", "space_group": "Ia-3", "lattice_lengths_A": [11.335, 11.335, 11.335], "face": "(110)", "cells_in_the_ending": 1, "outer_planes_before_relaxing": "LaO₃, La₃O₃ at 0.4 Å, La₃O₄ at 2.2 Å, LaO₂ at 2.5 Å", "on_the_relaxed_bare_face": "each element's outermost atom lies at a depth of 0.0 Å for O and 0.1 Å for La", "hse06_gap_eV": 4.91, "r2scan_rvv10_gap_without_spin_orbit_coupling_eV": 3.78, "spin_orbit_coupling_included": true, "bare_ionisation_energy_eV": 5.17, "bare_electron_affinity_eV": 0.26}, "film": {"formula": "BAs", "space_group": "F-43m", "lattice_lengths_A": [4.78, 4.78, 4.78], "face": "(110)", "cells_in_the_ending": 1, "outer_planes_before_relaxing": "BAs, BAs at 1.7 Å", "on_the_relaxed_bare_face": "each element's outermost atom lies at a depth of 0.0 Å for As and 0.6 Å for B", "note": "The lattice lengths are the unstrained crystal's, and the bare levels the strained film's.", "hse06_gap_eV": 1.75, "r2scan_rvv10_gap_without_spin_orbit_coupling_eV": 1.34, "spin_orbit_coupling_included": true, "bare_ionisation_energy_eV": 5.23, "bare_electron_affinity_eV": 3.48}, "fit": "6 cells of BAs(110) on 1 of La₂O₃(110), with [1-10] along [1-1-1], in 90.8 Å² and 268 atoms; the film is strained by −3.2% and −3.2% in the plane and +1.2% along its normal", "values": {"valence_offset_eV": 1.84, "conduction_offset_eV": -1.32, "work_of_separation_J_per_m2": 0.83, "shortest_distance_across_A": 1.37, "interface_dipole_eV": 1.9, "alignment": "straddling (type I), with the lower conduction edge in BAs and the higher valence edge in BAs"}, "standard_errors": {}, "definitions": {"valence_offset_eV": "The film's valence edge less the substrate's.", "conduction_offset_eV": "The film's conduction edge less the substrate's.", "work_of_separation_J_per_m2": "The energy to part the interface into two relaxed slabs, with the film still strained.", "shortest_distance_across_A": "The shortest distance between an atom of the substrate and one of the film.", "interface_dipole_eV": "How far joining raises the film's levels against the substrate's, from where a common vacuum level puts them."}, "search": ["the learned potential PET-MAD, with D3's dispersion, relaxed 64 placings of 2 pairs of endings, and has a work of separation of 0.98 J/m² for this one", "La₂O₃ ends, before relaxing and in one cell of its face, in LaO₃, La₃O₃ at 0.4 Å, La₃O₄ at 2.2 Å, LaO₂ at 2.5 Å", "BAs ends, before relaxing and in one cell of its face, in BAs, BAs at 1.7 Å"], "other_endings": ["in the same DFT with La₂O₃ ending in La₃O₄, LaO₂ at 0.4 Å, LaO₃ at 2.0 Å, La₃O₃ at 2.4 Å, which ranks 0.44 J/m² behind: valence offset +0.54 eV, conduction offset −2.62 eV, dipole +0.73 eV and work of separation 0.38 J/m², with a bare ionisation energy of 5.04 eV for La₂O₃ and As–O nearest across (its joined cell's furthest atom, of B, moved 0.50 Å)"], "bonding": "shortest distance across 1.37 Å (B–O, the film's atom first); contacts within 1.17 times their covalent radii and 0.7 Å of both atoms' shortest: B–O 1.1 per nm² at 1.37 Å, As–La 7.7 per nm² at 3.14–3.76 Å, B–La 1.1 per nm² at 3.17 Å", "structure": {"cell_A": [[9.816, 0.0, 0.0], [-3.272, 9.255, 0.0], [0.0, 0.0, 57.6]], "symbols": "La O O O La La O O O La O La O O La La O O La O La O O O La La O O O La O La O O La La O O La O La O O O La La O O O La O La O O La La O O La O La O O O La La O O O La O La O O La La O O La O La O O O La La O O O La O La O O La La O O La O B As B As B As B As B As B As B As B As B As B As B As B As B As B As B As B As B As B As B As B As B As B As B As B As B As B As B As B As B As B As B As B As B As B As B As B As B As B As B As B As B As B As B As B As B As B As B As B As B As B As B As B As B As B As B As B As B As B As B As B As B As B As B As B As B As B As B As B As B As B As B As B As B As B As B As B As B As B As B As B As B As B As B As B As", "substrate_atoms": 100, "positions_from_the_learned_potential_A": [[1.87, 5.61, 7.17], [5.87, 8.56, 7.26], [5.57, 0.93, 7.22], [4.21, 5.54, 7.35], [4.71, 3.2, 7.41], [-1.84, 7.83, 7.37], [6.94, 3.51, 7.66], [2.18, 3.46, 7.57], [-0.43, 5.98, 7.46], [7.86, 1.27, 7.57], [-0.83, 9.18, 8.88], [4.75, 7.07, 8.96], [2.24, 6.88, 9.05], [-0.58, 2.4, 9.19], [-1.57, 4.6, 9.19], [1.6, 9.25, 9.24], [7.16, 6.83, 9.29], [4.27, 2.35, 9.52], [1.77, 2.19, 9.5], [7.27, 0.12, 9.53], [-1.45, 7.96, 11.08], [7.11, 3.47, 11.11], [4.34, 5.98, 11.1], [-0.54, 5.66, 11.22], [1.82, 6.04, 11.28], [8.34, 1.43, 11.27], [2.22, 3.69, 11.35], [0.87, 8.36, 11.41], [0.89, 0.88, 11.43], [4.74, 3.62, 11.48], [4.17, 9.25, 12.96], [7.99, 4.76, 13.03], [-2.49, 7.17, 13.05], [4.06, 2.02, 13.17], [4.91, 6.94, 13.26], [1.64, 2.31, 13.26], [-0.78, 2.61, 13.35], [2.49, 6.72, 13.47], [1.82, 9.12, 13.48], [5.65, 4.64, 13.56], [8.37, 1.02, 15.03], [2.38, 3.73, 15.1], [-0.9, 5.52, 15.12], [1.04, 0.95, 15.19], [-1.82, 7.83, 15.26], [4.72, 3.21, 15.26], [0.55, 8.24, 15.33], [5.5, 7.94, 15.4], [5.99, 1.17, 15.42], [1.45, 5.92, 15.49], [5.76, 4.56, 16.96], [1.45, 2.45, 17.04], [8.77, 2.27, 17.05], [2.72, 7.07, 17.17], [4.91, 0.0, 17.26], [-1.64, 4.63, 17.26], [3.82, 2.18, 17.35], [-2.23, 6.98, 17.47], [5.09, 6.81, 17.49], [0.78, 4.7, 17.56], [5.09, 3.34, 19.04], [0.55, 8.09, 19.11], [1.04, 1.32, 19.12], [5.99, 1.01, 19.2], [8.37, 1.42, 19.27], [1.82, 6.05, 19.27], [5.5, 8.3, 19.34], [7.44, 3.73, 19.41], [4.17, 5.53, 19.42], [-1.82, 8.23, 19.5], [0.94, 4.57, 20.95], [4.72, 0.12, 21.06], [4.05, 2.6, 21.06], [7.35, 6.62, 21.15], [1.62, 2.27, 21.33], [4.92, 6.95, 21.27], [2.48, 7.25, 21.33], [9.05, 2.09, 21.42], [-1.42, 4.5, 21.46], [2.38, 0.0, 21.47], [1.85, 5.64, 23.08], [5.65, 8.34, 23.06], [5.54, 1.02, 23.14], [4.32, 5.58, 23.14], [4.74, 3.26, 23.2], [-1.83, 7.83, 23.3], [7.09, 3.65, 23.31], [2.39, 3.26, 23.56], [-0.54, 5.76, 23.39], [8.02, 1.28, 23.51], [2.56, 0.24, 24.51], [4.7, 7.11, 25.03], [2.25, 7.02, 24.81], [-0.34, 2.57, 24.82], [-1.64, 4.67, 25.12], [1.66, 9.19, 25.2], [6.99, 6.58, 25.04], [4.35, 1.99, 26.48], [1.74, 2.05, 25.48], [4.0, 9.24, 25.2], [2.9, 5.27, 49.87], [4.54, 6.28, 50.43], [4.54, 2.66, 48.54], [2.91, 3.84, 48.5], [2.91, 4.97, 46.78], [4.54, 6.16, 46.81], [4.54, 7.28, 45.09], [2.9, 3.84, 45.09], [2.9, 4.97, 43.38], [4.54, 6.15, 43.38], [4.54, 7.28, 41.67], [2.9, 3.84, 41.67], [2.9, 4.97, 39.96], [4.54, 6.15, 39.96], [4.54, 2.66, 38.25], [2.9, 3.84, 38.25], [2.9, 4.97, 36.54], [4.54, 6.15, 36.54], [4.54, 7.28, 34.83], [2.9, 3.84, 34.83], [2.9, 4.97, 33.12], [4.54, 6.15, 33.12], [4.54, 7.29, 31.44], [2.91, 3.84, 31.4], [2.91, 4.99, 29.69], [4.56, 6.15, 29.71], [4.58, 7.58, 28.34], [2.9, 4.06, 27.83], [2.9, 0.65, 49.87], [4.54, 1.65, 50.43], [1.27, 7.29, 48.54], [-0.37, 8.47, 48.5], [2.91, 0.34, 46.78], [4.54, 1.53, 46.81], [4.54, 2.66, 45.09], [-0.37, 8.46, 45.09], [2.9, 0.34, 43.38], [4.54, 1.52, 43.38], [4.54, 2.66, 41.67], [-0.37, 8.46, 41.67], [2.9, 0.34, 39.96], [4.54, 1.52, 39.96], [1.27, 7.28, 38.25], [-0.37, 8.46, 38.25], [2.9, 0.34, 36.54], [4.54, 1.52, 36.54], [4.54, 2.66, 34.83], [-0.37, 8.46, 34.83], [2.9, 0.34, 33.12], [4.54, 1.52, 33.12], [4.54, 2.65, 31.37], [-0.37, 8.48, 31.41], [2.93, 0.35, 29.68], [4.53, 1.58, 29.59], [4.48, 2.66, 27.66], [-0.37, 8.5, 27.82], [-0.37, 5.27, 49.87], [1.27, 6.28, 50.43], [1.27, 2.66, 48.54], [-0.37, 3.84, 48.5], [-0.36, 4.97, 46.78], [1.27, 6.16, 46.81], [1.27, 7.28, 45.09], [-0.37, 3.84, 45.09], [-0.37, 4.97, 43.38], [1.27, 6.15, 43.38], [1.27, 7.28, 41.67], [-0.37, 3.84, 41.67], [-0.37, 4.97, 39.96], [1.27, 6.15, 39.96], [1.27, 2.66, 38.25], [-0.37, 3.84, 38.25], [-0.37, 4.97, 36.54], [1.27, 6.15, 36.54], [1.27, 7.28, 34.83], [-0.37, 3.84, 34.83], [-0.37, 4.97, 33.12], [1.27, 6.15, 33.12], [1.27, 7.3, 31.45], [-0.37, 3.83, 31.42], [-0.37, 4.99, 29.73], [1.26, 6.13, 29.75], [1.26, 7.52, 28.38], [-0.36, 3.93, 27.91], [9.45, 0.65, 49.87], [1.27, 1.65, 50.43], [-2.0, 7.29, 48.54], [6.18, 8.47, 48.5], [9.45, 0.34, 46.78], [1.27, 1.53, 46.81], [1.27, 2.66, 45.09], [6.18, 8.46, 45.09], [9.45, 0.34, 43.38], [1.27, 1.52, 43.38], [1.27, 2.66, 41.67], [6.18, 8.46, 41.67], [9.45, 0.34, 39.96], [1.27, 1.52, 39.96], [-2.0, 7.28, 38.25], [6.18, 8.46, 38.25], [9.45, 0.34, 36.54], [1.27, 1.52, 36.54], [1.27, 2.66, 34.83], [6.18, 8.46, 34.83], [9.45, 0.34, 33.12], [1.27, 1.52, 33.12], [1.28, 2.66, 31.43], [6.18, 8.48, 31.4], [9.45, 0.37, 29.67], [1.29, 1.52, 29.7], [1.32, 2.98, 28.35], [6.21, 8.6, 27.78], [6.18, 5.27, 49.87], [-2.0, 6.28, 50.43], [7.81, 2.66, 48.54], [6.18, 3.84, 48.5], [6.18, 4.97, 46.78], [-2.0, 6.16, 46.81], [-2.0, 7.28, 45.09], [6.18, 3.84, 45.09], [6.18, 4.97, 43.38], [-2.0, 6.15, 43.38], [-2.0, 7.28, 41.67], [6.18, 3.84, 41.67], [6.18, 4.97, 39.96], [-2.0, 6.15, 39.96], [7.81, 2.66, 38.25], [6.18, 3.84, 38.25], [6.18, 4.97, 36.54], [-2.0, 6.15, 36.54], [-2.0, 7.28, 34.83], [6.18, 3.84, 34.83], [6.18, 4.97, 33.12], [-2.0, 6.15, 33.12], [-2.0, 7.3, 31.43], [6.17, 3.83, 31.39], [6.18, 4.95, 29.65], [-2.02, 6.14, 29.72], [-2.01, 7.54, 28.33], [6.17, 3.95, 27.77], [6.18, 0.65, 49.87], [7.81, 1.65, 50.43], [4.54, 7.29, 48.54], [2.91, 8.47, 48.5], [6.18, 0.34, 46.78], [7.82, 1.53, 46.81], [7.81, 2.66, 45.09], [2.9, 8.46, 45.09], [6.18, 0.34, 43.38], [7.81, 1.52, 43.38], [7.81, 2.66, 41.67], [2.9, 8.46, 41.67], [6.18, 0.34, 39.96], [7.81, 1.52, 39.96], [4.54, 7.28, 38.25], [2.9, 8.46, 38.25], [6.18, 0.34, 36.54], [7.81, 1.52, 36.54], [7.81, 2.66, 34.83], [2.9, 8.46, 34.83], [6.18, 0.34, 33.12], [7.81, 1.52, 33.12], [7.81, 2.66, 31.43], [2.9, 8.48, 31.42], [6.14, 0.38, 29.72], [7.79, 1.52, 29.7], [7.77, 2.93, 28.3], [2.9, 8.52, 27.93]], "relaxed_positions_A": [[1.87, 5.61, 7.17], [5.87, 8.56, 7.26], [5.57, 0.93, 7.22], [4.21, 5.54, 7.35], [4.71, 3.2, 7.41], [-1.84, 7.83, 7.37], [6.94, 3.51, 7.66], [2.18, 3.46, 7.57], [-0.43, 5.98, 7.46], [7.86, 1.27, 7.57], [-0.83, 9.18, 8.88], [4.75, 7.07, 8.96], [2.24, 6.88, 9.05], [-0.58, 2.4, 9.19], [-1.57, 4.6, 9.19], [1.6, 9.25, 9.24], [7.16, 6.83, 9.29], [4.27, 2.35, 9.52], [1.77, 2.19, 9.5], [7.27, 0.12, 9.53], [-1.45, 7.96, 11.08], [7.11, 3.47, 11.11], [4.34, 5.98, 11.1], [-0.54, 5.66, 11.22], [1.82, 6.04, 11.28], [8.34, 1.43, 11.27], [2.22, 3.69, 11.35], [0.87, 8.36, 11.41], [0.89, 0.88, 11.43], [4.74, 3.62, 11.48], [4.17, 9.25, 12.96], [7.99, 4.76, 13.03], [-2.49, 7.17, 13.05], [4.06, 2.02, 13.17], [4.91, 6.94, 13.26], [1.64, 2.31, 13.26], [-0.78, 2.61, 13.35], [2.49, 6.72, 13.47], [1.82, 9.12, 13.48], [5.65, 4.64, 13.56], [8.37, 1.02, 15.03], [2.38, 3.73, 15.1], [-0.9, 5.52, 15.12], [1.04, 0.95, 15.19], [-1.82, 7.83, 15.26], [4.72, 3.21, 15.26], [0.55, 8.24, 15.33], [5.5, 7.94, 15.4], [5.99, 1.17, 15.42], [1.45, 5.92, 15.49], [5.76, 4.56, 16.96], [1.45, 2.45, 17.04], [8.77, 2.27, 17.05], [2.72, 7.07, 17.17], [4.91, 0.0, 17.26], [-1.64, 4.63, 17.26], [3.82, 2.18, 17.35], [-2.23, 6.98, 17.47], [5.09, 6.81, 17.49], [0.78, 4.7, 17.56], [5.09, 3.34, 19.04], [0.55, 8.09, 19.11], [1.04, 1.32, 19.12], [5.99, 1.01, 19.2], [8.37, 1.42, 19.27], [1.82, 6.05, 19.27], [5.5, 8.3, 19.34], [7.44, 3.73, 19.41], [4.17, 5.53, 19.42], [-1.82, 8.23, 19.5], [0.93, 4.59, 20.99], [4.71, 0.13, 21.05], [4.06, 2.6, 21.08], [7.34, 6.64, 21.18], [1.62, 2.27, 21.32], [4.92, 6.95, 21.26], [2.48, 7.26, 21.36], [9.04, 2.1, 21.45], [-1.42, 4.5, 21.47], [2.38, 0.0, 21.49], [1.86, 5.66, 23.09], [5.65, 8.35, 23.1], [5.57, 1.02, 23.16], [4.33, 5.59, 23.16], [4.74, 3.26, 23.2], [-1.83, 7.85, 23.3], [7.09, 3.67, 23.36], [2.38, 3.29, 23.58], [-0.54, 5.79, 23.43], [8.01, 1.31, 23.54], [2.55, 0.29, 24.53], [4.72, 7.15, 25.0], [2.26, 7.05, 24.86], [-0.36, 2.6, 24.88], [-1.63, 4.7, 25.13], [1.67, 9.2, 25.2], [7.02, 6.63, 25.12], [4.32, 2.0, 26.52], [1.75, 2.11, 25.45], [3.99, 9.28, 25.27], [2.89, 5.22, 49.97], [4.52, 6.22, 50.53], [4.52, 2.61, 48.64], [2.89, 3.79, 48.6], [2.89, 4.92, 46.88], [4.53, 6.1, 46.9], [4.52, 7.23, 45.19], [2.89, 3.78, 45.19], [2.89, 4.92, 43.48], [4.52, 6.1, 43.48], [4.52, 7.23, 41.77], [2.89, 3.78, 41.77], [2.89, 4.92, 40.06], [4.52, 6.1, 40.06], [4.52, 2.6, 38.35], [2.89, 3.78, 38.35], [2.89, 4.92, 36.64], [4.52, 6.1, 36.64], [4.52, 7.23, 34.93], [2.89, 3.78, 34.92], [2.89, 4.92, 33.21], [4.52, 6.1, 33.21], [4.52, 7.24, 31.52], [2.89, 3.78, 31.5], [2.88, 4.92, 29.81], [4.54, 6.07, 29.81], [4.55, 7.53, 28.46], [2.87, 4.02, 27.91], [2.89, 0.6, 49.97], [4.52, 1.6, 50.53], [1.25, 7.24, 48.64], [-0.38, 8.41, 48.6], [2.89, 0.29, 46.88], [4.53, 1.48, 46.9], [4.52, 2.6, 45.19], [-0.39, 8.41, 45.19], [2.89, 0.29, 43.48], [4.52, 1.47, 43.48], [4.52, 2.6, 41.77], [-0.39, 8.41, 41.77], [2.89, 0.29, 40.06], [4.52, 1.47, 40.06], [1.25, 7.23, 38.35], [-0.39, 8.41, 38.35], [2.89, 0.29, 36.64], [4.52, 1.47, 36.64], [4.52, 2.6, 34.93], [-0.39, 8.41, 34.92], [2.89, 0.29, 33.21], [4.52, 1.47, 33.21], [4.51, 2.58, 31.46], [-0.39, 8.43, 31.49], [2.91, 0.3, 29.77], [4.5, 1.53, 29.66], [4.46, 2.65, 27.72], [-0.39, 8.47, 27.88], [-0.39, 5.22, 49.97], [1.25, 6.22, 50.53], [1.25, 2.61, 48.64], [-0.38, 3.79, 48.6], [-0.38, 4.92, 46.88], [1.25, 6.1, 46.9], [1.25, 7.23, 45.19], [-0.39, 3.78, 45.19], [-0.39, 4.92, 43.48], [1.25, 6.1, 43.48], [1.25, 7.23, 41.77], [-0.39, 3.78, 41.77], [-0.39, 4.92, 40.06], [1.25, 6.1, 40.06], [1.25, 2.6, 38.35], [-0.39, 3.78, 38.35], [-0.39, 4.92, 36.64], [1.25, 6.1, 36.64], [1.25, 7.23, 34.93], [-0.39, 3.78, 34.92], [-0.39, 4.92, 33.21], [1.25, 6.1, 33.21], [1.24, 7.25, 31.54], [-0.39, 3.77, 31.52], [-0.39, 4.93, 29.84], [1.24, 6.08, 29.86], [1.23, 7.49, 28.49], [-0.39, 3.91, 27.97], [9.43, 0.6, 49.97], [1.25, 1.6, 50.53], [-2.02, 7.24, 48.64], [6.16, 8.41, 48.6], [9.43, 0.29, 46.88], [1.25, 1.48, 46.9], [1.25, 2.6, 45.19], [6.16, 8.41, 45.19], [9.43, 0.29, 43.48], [1.25, 1.47, 43.48], [1.25, 2.6, 41.77], [6.16, 8.41, 41.77], [9.43, 0.29, 40.06], [1.25, 1.47, 40.06], [-2.02, 7.23, 38.35], [6.16, 8.41, 38.35], [9.43, 0.29, 36.64], [1.25, 1.47, 36.64], [1.25, 2.6, 34.93], [6.16, 8.41, 34.92], [9.43, 0.29, 33.21], [1.25, 1.47, 33.21], [1.25, 2.61, 31.53], [6.15, 8.42, 31.49], [9.42, 0.32, 29.78], [1.26, 1.47, 29.8], [1.28, 2.96, 28.47], [6.18, 8.55, 27.88], [6.16, 5.22, 49.97], [-2.02, 6.22, 50.53], [7.8, 2.61, 48.64], [6.16, 3.79, 48.6], [6.16, 4.92, 46.88], [-2.02, 6.1, 46.9], [-2.02, 7.23, 45.19], [6.16, 3.78, 45.19], [6.16, 4.92, 43.48], [-2.02, 6.1, 43.48], [-2.02, 7.23, 41.77], [6.16, 3.78, 41.77], [6.16, 4.92, 40.06], [-2.02, 6.1, 40.06], [7.79, 2.6, 38.35], [6.16, 3.78, 38.35], [6.16, 4.92, 36.64], [-2.02, 6.1, 36.64], [-2.02, 7.23, 34.93], [6.16, 3.78, 34.92], [6.16, 4.92, 33.21], [-2.02, 6.1, 33.21], [-2.03, 7.24, 31.52], [6.15, 3.77, 31.49], [6.17, 4.88, 29.74], [-2.04, 6.08, 29.82], [-2.03, 7.49, 28.42], [6.15, 3.91, 27.82], [6.16, 0.6, 49.97], [7.8, 1.6, 50.53], [4.52, 7.24, 48.64], [2.89, 8.41, 48.6], [6.16, 0.29, 46.88], [7.8, 1.48, 46.9], [7.79, 2.6, 45.19], [2.89, 8.41, 45.19], [6.16, 0.29, 43.48], [7.79, 1.47, 43.48], [7.79, 2.6, 41.77], [2.89, 8.41, 41.77], [6.16, 0.29, 40.06], [7.79, 1.47, 40.06], [4.52, 7.23, 38.35], [2.89, 8.41, 38.35], [6.16, 0.29, 36.64], [7.79, 1.47, 36.64], [7.79, 2.6, 34.93], [2.89, 8.41, 34.92], [6.16, 0.29, 33.21], [7.79, 1.47, 33.21], [7.79, 2.61, 31.53], [2.88, 8.42, 31.5], [6.12, 0.33, 29.82], [7.77, 1.48, 29.81], [7.76, 2.91, 28.41], [2.88, 8.5, 28.0]], "largest_force_eV_per_A": 0.047}, "run_times": ["structure search with the learned potential PET-MAD and D3 (268 atoms): 1,159 s on 16 vCPUs (AMD EPYC).", "r²SCAN+rVV10 potentials and edges of a bulk crystal in our DFT code, 2 runs (2 to 40 atoms): 4 to 14 s each on 16 vCPUs (AMD EPYC).", "HSE06 band edges of a bulk crystal in our DFT code (40 atoms): 18 s on 60 vCPUs (AMD EPYC).", "HSE06 band edges of a bulk crystal in our DFT code (2 atoms): 8 s on 16 vCPUs (Intel Xeon).", "r²SCAN+rVV10 relaxation of a slab in our DFT code, 5 runs (100 to 268 atoms): 92 to 1,634 s each on 16 vCPUs (AMD EPYC).", "r²SCAN+rVV10 single point of a slab in our DFT code, 5 runs (100 to 268 atoms): 41 to 282 s each on 16 vCPUs (AMD EPYC, Intel Xeon)."]}